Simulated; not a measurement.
{"property": "local vibrational modes of a defect", "host": "hexagonal La₂O₃", "formula": "La2O3", "defect": "N on a site of O paired with a vacancy of O", "symbol": "N_O–v_O", "charge": "0", "space_group_of_the_host": "P-3m1", "series": ["Local modes of N on a site of O paired with another defect, in hexagonal La₂O₃", "Local modes of N_O–v_O in hexagonal La₂O₃, by charge", "Local modes of N_O–v_O(0) across hosts"], "method": "Every value is calculated by DFT, and not measured, in the plane-wave PAW program VASP 6.6.1, and is in the meta-GGA r²SCAN unless it's under another method's name. The cell has 70 sites, on the lattice of r²SCAN in our DFT code, with one mean-value k-point, a cutoff of 500 eV and the PAW files La_GW, N_GW_new and O_GW_new. Each run began with a rough one in PBEsol. The form and spin that it starts from were the lowest at this charge in HSE06, in a search of many sites, shapes and spins in our DFT code, on an earlier build, in which this charge is stable for some Fermi levels. That leaves out states whose carrier spreads into the host's bands. Such a search misses a lower form in about 4% of cases. r²SCAN relaxed that start, and moved the light atom (N#1) by ±0.02 Å along three axes. The other force constants began as the perfect supercell's in r²SCAN, with guessed springs for new bonds. Those that a local mode needs were then calculated, by further moves along it, until at least 95% of it lay along calculated moves. That analysis is by our own code. To compare methods, the screened hybrid HSE06 and the GGAs PBEsol and RPBE were each set to relax the defect in that cell, and to move it there along the highest of those modes, up to three (only the highest of a degenerate set), allowing for a small change in their shape. All keep that one lattice. Each method's own would change its values. There is no dispersion term, spin–orbit coupling, temperature or zero-point expansion of the lattice.", "lab_check": "For modes of heavier atoms, r²SCAN passed a check against 45 measured lines in semiconductors, with none in an oxide. It found no mode for one. Its harmonic values of the rest were 2.0% off on average and 9% at worst, and its changes between defects in one host were 8% off, with the right sign in 269 of the 270 that were over 3%. HSE06 was about 2% off, and PBEsol and RPBE 3 to 4% too low. Over both H and heavier atoms, 45 isotope shifts were 4.6% off. Most of the measured lines were read in abstracts, reviews and tables, and no mode in a gap of the host's bands was among them.", "known_error": "In 95 defects in oxides, nitrides and other crystals with wide gaps, a cell of about twice this size changed local modes by 0.5% on average and 2.6% at most, but for one that relaxed otherwise. A 2×2×2 k-mesh changed those of about 120 defects by 0.2% on average and 3% at most. Harder PAW files at 950 eV changed 115 defects' modes by 0.5% on average and 7% at most. Moving every atom changed three defects' by at most 0.2%. A mode near a band's edge can count as local in one cell and not in another, and one can be missed if it's weakly localised, above all in a gap, or if it lies mostly on a displaced neighbour. Under 1,000 cm⁻¹ HSE06's values, which come from its forces, are now and then rough. ", "definitions": "A local mode here lies outside the perfect crystal's phonon bands (over 1% above their top, or in a gap and 2.5% clear of them), and has at least 30% of its kinetic energy on the light atoms and their neighbours. The defect's other atoms may have modes of their own, which are given apart, and only where they were calculated and lie over 2% above the bands. The point group is that of the atoms within about 3 Å of the defect, to 0.05 Å. Modes that it makes degenerate are given as one, at their mean, since the cell's shape and its k-points can split them, and can lower the point group too. Wavenumbers are harmonic unless they're called anharmonic, and are for each element's commonest isotope. Whether a mode shows in infrared absorption or Raman scattering isn't calculated. A light atom's force constants and own wavenumbers are with every other atom held, along its three principal axes, and aren't lines of a spectrum. Its quartiles are those of the wavenumbers among which its kinetic energy along that axis is shared once all atoms move. Inside the host's bands these are rough, since they rest mostly on the perfect crystal's force constants, and are no sharp lines. A small v is a vacancy.", "structure_in_r²SCAN": {"shape": "One N lies on a 4-fold site of O, with 4 La at 2.33 to 2.43 Å and 3 O at 2.98 to 3.00 Å. A 6-fold site of O is empty, 3.05 Å from the N.", "point_group": "Cs", "atoms_Å": {"N#1": "0.000 0.000 0.000", "La#2": "-2.019 1.041 -0.526", "La#3": "2.025 1.036 -0.531", "La#4": "0.008 -2.288 -0.564", "La#5": "0.005 -0.031 2.432"}, "largest_force_left_eV/Å": 0.003}, "electrons_in_r²SCAN": {"net_spin_μB": 1, "least_gap_within_one_spin_at_the_k_point_eV": 1.94, "energies_of_other_net_spins_above_it_unrelaxed_eV": {"3 μB": 3.53}}, "top_of_the_host's_phonon_bands_in_r²SCAN": "552 cm⁻¹, from the force constants of a perfect cell of 120 sites. Those lack the long-range field of the longest longitudinal optical waves, which may lie higher, or in a gap. Without that field a gap among the optical bands can also close, and a mode in it then isn't listed.", "local_modes": [{"r²SCAN_wavenumber_cm⁻¹": 561, "degeneracy": 1, "lies": "2% above the host's phonon bands, but so near them that the longest longitudinal optical waves, which the cell lacks, may reach it", "shares_of_its_kinetic_energy": {"N#1": 0.61}, "moves_for_a_longest_of_1": {"N#1": "1.00 -0.05 -0.02"}, "changes_of_bonds_with_those_moves": {"N#1–La#2": 0.91, "N#1–La#3": -0.88}, "direction_of_N#1's_move": "89° from the c axis", "isotopes_in_r²SCAN": [{"change": "¹⁵N in place of ¹⁴N at N#1", "no_value": "It then mixes with other modes, or no longer counts as local."}], "by_method_cm⁻¹": {"r²SCAN": 561, "HSE06": 564, "PBEsol": 541, "RPBE": 554}, "methods'_range_as_%_of_their_mean": 4.2}], "light_atoms_in_r²SCAN": [{"atom": "N#1", "neighbours_Å": {"La#2": 2.332, "La#3": 2.336, "La#4": 2.357, "La#5": 2.432}, "principal_axes": [{"axis": "-1.00 0.03 0.00", "force_constant_eV/Å²": 12.7, "own_wavenumber_cm⁻¹": 496, "quartiles_cm⁻¹": [410, 560, 560]}, {"axis": "0.03 0.99 0.14", "force_constant_eV/Å²": 11.0, "own_wavenumber_cm⁻¹": 463, "quartiles_cm⁻¹": [380, 500, 550]}, {"axis": "-0.01 -0.14 0.99", "force_constant_eV/Å²": 7.7, "own_wavenumber_cm⁻¹": 387, "quartiles_cm⁻¹": [300, 360, 490]}]}], "bonds_by_method_Å": {"mean from N#1 to La#2, La#3 and La#4": {"r²SCAN": 2.342, "HSE06": 2.338, "PBEsol": 2.343, "RPBE": 2.337}}, "host_crystal": {"primitive_cell_Å": ["3.9352 0.0000 0.0000", "-1.9676 3.4080 0.0000", "0.0000 0.0000 6.1270"], "supercell_matrices": {"70 sites": [[2, -1, 0], [-1, -3, -1], [1, 3, -1]]}}, "run_times": ["r²SCAN relaxation, force constants and local modes, in VASP, in the small cell (69 atoms): 14,197 s on 16 vCPUs (AMD EPYC).", "HSE06 relaxation and displacements, in VASP, in the small cell (69 atoms): 7,346 s on 32 vCPUs (AMD EPYC).", "PBEsol relaxation and displacements, in VASP, in the small cell (69 atoms): 2,102 s on 16 vCPUs (AMD EPYC).", "RPBE relaxation and displacements, in VASP, in the small cell (69 atoms): 1,766 s on 16 vCPUs (Intel Xeon).", "r²SCAN single point at another spin, in VASP, in the small cell (69 atoms): 657 s on 16 vCPUs (AMD EPYC)."]}